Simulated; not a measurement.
{"reaction": "Pt(MeCp)(CH3)3 + GeH2 → Pt(GeH2CH3)(MeCp)(CH3)2", "what": "Insertion in the gas: GeH2 inserts into the Pt–CH3 bond.", "abbreviations": {"MeCp": "methylcyclopentadienyl, C6H7"}, "about": "One reaction of two uncharged molecules in the gas. The first is a precursor for atomic layer or chemical vapour deposition, a fragment of one or the product of its earlier exchanges, and the other a co-reactant, etchant, by-product or radical that it may meet. Such reactions run where doses overlap, and are only analogues of those on a surface. The reaction was listed by rule, so the same pair may react faster in another way, and its molecules may never have been made. Each is taken as a monomer, though some, such as BH3 and many of Al's, dimerise. Formulas show which atoms are joined, and no multiple bonds.", "method": {"program": "PySCF 2.15.1, in Gaussian basis sets with density fitting. Elements beyond Kr have scalar-relativistic core potentials, and lighter ones no relativity.", "search": "The learned potential OrbMol-v2 searched each molecule's shapes, conformers and spins. It sought the path from random guesses with the bonds half made, and by drawing the free molecules together, and followed each saddle down on both sides. Isomers of one complex are taken to interconvert freely.", "structures": "The lowest few forms of each molecule and the lowest path's saddles were relaxed in ωB97X-D3(BJ), in def2-TZVP with def2-SVP on C and H. So were that path's intermediates, and the reactants' complex and the deepest one where the potential binds them by over 34 kJ/mol, in one whole spin. That functional also gave the harmonic vibrations (by finite differences), the dipoles, the Mayer bond orders and the Hirshfeld charges, whose free atoms are spherical, spin-restricted Hartree–Fock ones.", "energies": "Single points on those structures in def2-TZVPD, with no counterpoise correction. ωB97M-V is the main method, and each molecule has the spin that is lowest in it. Open shells are unrestricted, and so is a singlet saddle, pair's complex or molecule with a partly filled d shell, where ωB97X-D3(BJ) finds that lower. Those states were tested for stability only in that functional, from which the others start. The d⁰ molecules of Cr, Ru and Os were tested too, unless a doubt says otherwise, but are taken as open shells only where all four functionals prefer that by 8 kJ/mol or more, since exact exchange favours it. Other singlet molecules are restricted and untested. r²SCAN has no exact exchange, and usually puts barriers too low. Spin–orbit coupling is left out, but for the levels of free O, OH and halogen atoms, which are from separate first-order PBE0 runs in our DFT code.", "thermal_terms": "Ideal gases at 1 bar, of rigid rotors with unscaled harmonic vibrations, each in one conformer. The entropy of modes under about 100 cm⁻¹ is damped by Grimme's formula. All the methods share these terms.", "rates": "Transition-state theory from the free reactants over each saddle, with Eckart's tunnelling. That is in series with their meeting, as hard spheres 5 Å across, and with the products' parting, by detailed balance with such a meeting (or for a single product, with its falling apart at kT/h). They're forward rates, in the limit of high pressure, with any complex in a steady state. An error of 10 kJ/mol changes one eightfold at 300 °C. The shared entropies' error can be tenfold too, and isn't in the spread."}, "known_errors": ["Against measurements on small molecules, ωB97M-V missed three of our five marks. Its reaction enthalpies are off by 7 kJ/mol on average (8%) in 27 cases with no transition metal, which passed, and by 20 (24%) in 14 with one, which missed. Its 16 rates of abstraction are off threefold on average, which passed. Its 12 other rates are off twentyfold, and their changes between like cases by 106%, which missed. The worst are its only two of transition metals: Ti(NMe2)4 with NH3 is ten million times too slow, for no known reason, and Fe(CO)4 with H2, which changes spin, 20,000 times too fast. Its 20 activation energies are off by 7 kJ/mol (42%), which missed. In that order CCSD(T), which lacks that Ti case, is off by 6%, 16%, elevenfold, eightfold and 21%. Four more cases have no calculated rate. Nearly all the rates are of silanes and germanes, and none is of Mo, W, Ru, Rh or Ir, nor of an exchange between centres, a silylation, an addition to an oxo or a transfer of O.", "In 47 random cases with a rate, most of them small, a separate search from other random starts gave one over ten times higher in 1 (2%), by 300,000 times, and over ten times lower in 2.", "DFT refines only the potential's lowest saddle for a stage, unless that fails. "], "molecules": {"Pt(MeCp)(CH3)3": {"spin": "singlet", "reacting_bonds": ["Pt–C 2.05 Å, order 0.95"], "charges_e": ["Pt +0.49"], "dipole_D": 1.75, "symmetry_number": 1}, "GeH2": {"spin": "singlet", "dipole_D": 0.05, "symmetry_number": 2}, "Pt(GeH2CH3)(MeCp)(CH3)2": {"spin": "singlet", "reacting_bonds": ["Pt–Ge 2.37 Å, order 0.85", "Ge–C 1.96 Å, order 1.06"], "charges_e": ["Pt +0.39", "Ge +0.20"], "dipole_D": 2.08, "symmetry_number": 1}}, "the_parted_bond_in_the_product": "Pt–C 3.56 Å, order 0.00", "reaction_enthalpy_at_298_K_kJ_mol": {"ωB97M-V": -260.8, "PW6B95-D3(BJ)": -262.4, "PBE0-D3(BJ)": -275.8, "r²SCAN-D4": -274.7, "range": "15.0 kJ/mol, 6% of their mean size", "signs": "agree"}, "of_which_zero_point_kJ_mol": 15.2, "reaction_entropy_at_298_K_J_mol_K": -169.2, "ωB97M-V_reaction_free_energy_at_1_bar_kJ_mol": {"100 °C": -197.7, "200 °C": -181.0, "300 °C": -164.5, "400 °C": -148.2}, "paths": [{"whole_spin": "singlet", "tries": 236, "path": "The lowest found. A lower one may exist.", "stages": [{"saddle_between": "the reactants' complex and the product, by descents in DFT", "imaginary_mode_cm-1": "196i", "enthalpy_over_the_free_reactants_at_298_K_kJ_mol": {"ωB97M-V": -3.7, "PW6B95-D3(BJ)": -15.9, "PBE0-D3(BJ)": -35.1, "r²SCAN-D4": -50.0, "range": "46.3 kJ/mol, 177% of their mean size", "signs": "agree"}, "of_which_zero_point_kJ_mol": 6.7, "entropy_at_298_K_J_mol_K": -167.3, "parting": ["Pt–C 2.37 Å, order 0.37"], "forming": ["Pt–Ge 2.36 Å, order 0.77", "Ge–C 2.19 Å, order 0.66"], "other_bonds_between_the_two": ["C–Ge 4.32 Å, order 0.17"], "charge_on_the_first_reactants_atoms_e": 0.05, "structure_Å": "Pt 0.00 0.00 0.00; C 0.29 -1.39 -1.45; H 1.33 -1.35 -1.80; H 0.09 -2.38 -1.02; H -0.40 -1.19 -2.27; C 1.84 -0.65 0.72; H 1.90 -1.75 0.83; H 2.01 -0.19 1.71; H 2.66 -0.33 0.05; C 0.83 1.64 -1.50; H 1.60 1.78 -0.74; H 0.58 2.66 -1.83; H 1.24 1.10 -2.36; C -2.67 1.40 3.49; H -3.44 1.04 4.19; H -3.13 2.21 2.90; H -1.84 1.83 4.07; C -2.20 0.30 2.60; C -0.91 -0.15 2.43; H -0.04 0.19 3.00; C -0.90 -1.21 1.39; H -0.31 -2.12 1.58; C -2.34 -1.38 1.04; H -2.70 -2.10 0.29; C -3.08 -0.50 1.75; H -4.16 -0.35 1.66; Ge -1.35 1.42 -1.32; H -1.80 2.88 -1.08; H -1.67 1.17 -2.82"}], "lowest_complexes_found": [{"what": "the reactants' complex", "enthalpy_over_the_free_reactants_at_298_K_kJ_mol": {"ωB97M-V": -109.1, "PW6B95-D3(BJ)": -114.7, "PBE0-D3(BJ)": -132.8, "r²SCAN-D4": -140.1, "range": "31.0 kJ/mol, 25% of their mean size", "signs": "agree"}, "entropy_at_298_K_J_mol_K": -168.7, "parting": ["Pt–C 2.02 Å, order 1.05"], "forming": ["Pt–Ge 2.46 Å, order 0.70", "Ge–C 3.36 Å, order 0.00"], "other_bonds_between_the_two": ["C–Ge 4.55 Å, order 0.18", "C–Ge 2.09 Å, order 0.70"], "charge_on_the_first_reactants_atoms_e": 0.06}]}], "rates": {"°C": [100, 200, 300, 400], "log10_rate_constant_cm3_per_molecule_and_s": {"ωB97M-V": [-14.6, -14.5, -14.4, -14.3], "PW6B95-D3(BJ)": [-12.9, -13.2, -13.3, -13.4], "PBE0-D3(BJ)": [-10.3, -11.1, -11.6, -11.9], "r²SCAN-D4": [-9.6, -9.8, -10.3, -10.7], "range": [5.0, 4.7, 4.1, 3.6]}, "ωB97M-V_log10_chance_per_collision": [-5.1, -5.0, -5.0, -4.9], "ωB97M-V_limited_at_300_°C_by": "a saddle", "ωB97M-V_tunnelling_factor_at_the_highest_saddle": [1.0, 1.0, 1.0, 1.0]}, "doubts": ["A single product has to lose its energy in collisions, so at a reactor's low pressure the rate can be far lower, or the product may fall apart in another way.", "Some of these results are doubtful; see the notes after them."], "notes_on_the_results": {"doubts": ["On the potential the singlet saddle's descent towards the products stops in a strained form, about 232 kJ/mol over them. The way between the two wasn't sought, so the barrier may be higher.", "Its highest saddle lies below the free reactants in electronic energy, where transition-state theory overstates the rate. No barrier was sought on the way into the complex before it."]}, "run_times": ["search over shapes, conformers and spins, with the learned potential OrbMol-v2, 2 runs (26 to 29 atoms): 144 to 201 s each on 16 vCPUs (AMD EPYC).", "ωB97X-D3(BJ) relaxations and vibrations, and single points in four functionals, in PySCF (26 atoms): 2,424 s on 8 vCPUs (Intel Xeon).", "search over shapes, conformers and spins, with the learned potential OrbMol-v2 (3 atoms): 9 s on 4 vCPUs (Intel Xeon).", "ωB97X-D3(BJ) relaxations and vibrations, and single points in four functionals, in PySCF (3 atoms): 19 s on 4 vCPUs (AMD EPYC).", "ωB97X-D3(BJ) relaxations and vibrations, and single points in four functionals, in PySCF (29 atoms): 4,624 s on 16 vCPUs (Intel Xeon).", "search for a reaction's path, with the learned potential OrbMol-v2, 2 runs (29 atoms): 1,488 to 2,695 s each on 16 vCPUs (AMD EPYC, Intel Xeon).", "ωB97X-D3(BJ) saddle search and vibrations, and single points in four functionals, in PySCF (29 atoms): 7,439 s on 16 vCPUs (AMD EPYC).", "ωB97X-D3(BJ) relaxation of a complex, its vibrations, and single points in four functionals, in PySCF (29 atoms): 3,321 s on 16 vCPUs (Intel Xeon)."]}